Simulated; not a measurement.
{"series": "Pairs of Cl on a site of C with a defect on a site of Si in 4H-SiC, at the charge +3", "what_changes": "the partner", "about": "These values are gathered from the members' own records, and the series may have further members that aren't given here. A pair of members is compared in the methods that have both. The methods disagree on it if two put it in opposite orders, each by more than any stated margin, and it's otherwise too close to tell if one is within that margin. Signs are counted likewise. A percentage is null where the mean size is within the margin. Agreement between methods doesn't show that they're right.", "quantities": [{"quantity": "the relaxation volume with the Fermi level tied to the conduction band's edge, in Å³", "methods_and_checks": ["Plane-wave PAW DFT, from supercells' stresses, with each method on its own lattice. Against measurements, and as a share of their mean size, HSE06 missed the volumes of 12 dopants in Si, Ge, GaAs and diamond by 20% on average, the pressure shifts of 16 levels in Si, Ge, GaAs and InP by 19%, and the traceless dipoles of 6 defects in Si and diamond by 26%, with every clear sign right. Most of those levels' shifts are largely the band's own. No other host was checked, and so no oxide or nitride."], "members": [{"member": "C on a site of Si", "HSE06": 2.8, "DD-r²SCAN": 3.3, "r²SCAN": 3.4}, {"member": "Ti on a site of Si", "HSE06": 15.3, "DD-r²SCAN": 15.8, "r²SCAN": 16.0}, {"member": "vanadium on a site of Si", "HSE06": 13.5, "DD-r²SCAN": 13.9, "r²SCAN": 14.0}], "agreement": {"margin": 0.7, "all methods": {"on_each_member's_sign": {"agree": 3, "disagree": 0}, "on_each_pair's_order": {"agree": 3, "disagree": 0}}, "DD-r²SCAN against HSE06": {"on_each_member's_sign": {"agree": 3, "disagree": 0}, "on_each_pair's_order": {"agree": 3, "disagree": 0}, "mean_difference": 0.467, "mean_absolute_difference_as_percent_of_the_mean_size": 4.4, "mean_absolute_difference_in_changes_between_members_as_percent_of_their_mean_size": 0.8}, "r²SCAN against HSE06": {"on_each_member's_sign": {"agree": 3, "disagree": 0}, "on_each_pair's_order": {"agree": 3, "disagree": 0}, "mean_difference": 0.6, "mean_absolute_difference_as_percent_of_the_mean_size": 5.7, "mean_absolute_difference_in_changes_between_members_as_percent_of_their_mean_size": 1.6}}}]}